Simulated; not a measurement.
{"formula": "Ba3CdIrO6", "space_group": "R-3c", "property": "effective masses", "method": {"name": "r²SCAN without spin–orbit coupling or phonons, as the bare bands' conductivity masses, averaged over each edge's carriers at 300 K", "program": "The DFT code and BoltzTraP2 26.3.1", "known_error": "Our tests don't cover masses that fail their checks, or that are from a gap under 0.1 eV."}, "notes": ["Carrier masses, by BoltzTraP2 on the DFT code's bands in r²SCAN without spin–orbit coupling, whose gap is 0.08 eV. They are averaged over the carriers in all of a band edge's valleys at 300 K, with one relaxation time, and over magnetic domains. Below, k is in the reciprocal axes of the conventional cell. The figures in these notes are only a guide, and aren't given as values.", "The remaining notes are on the crystal's structure and ground state.", "The ground state's two gaps alone don't show whether spin–orbit coupling has inverted the bands.", "The magnetic orders were compared without spin–orbit coupling, which is strong on Ir, and can change which is lowest.", "r²SCAN can choose the wrong magnetic order, or give one to a crystal that really has none."], "caution": "Some of these results are doubtful; see the notes after them.", "structure": {"cell": {"a": 10.135, "c": 11.968}, "sites": [["Ba", "18e", 0.3603, 0, 0.25], ["Cd", "6a", 0, 0, 0.25], ["Ir", "6b", 0, 0, 0], ["O", "36f", 0.0162, 0.1658, 0.3945]], "relaxed_in": "r²SCAN", "starting_structure": "a guess, made by putting other elements into another crystal's structure, and relaxing or resizing it with learned potentials"}, "values": {"electron_mass_mₑ": null, "hole_mass_mₑ": null}, "ground_state": {"method": "r²SCAN", "program": "dft", "energy_above_hull_meV_per_atom": 0, "magnetic_order": "ferromagnetic", "kind_of_order_is_decided_in_this_method": false}, "notes_on_the_results": {"notes": ["Electrons, whose edge lies at a point near k = (0.09, 0.01, 0.52): 5.08 mₑ in the ab plane and 1.66 along c, with a harmonic mean of 3.01. Their density-of-states mass, that of one band with both spins which would hold as many carriers as all their valleys do, is 2.65 mₑ. At the edge's own wavevector, the next band of its spin lies 0.18 eV higher. Among the states within 0.1 eV of the edge, that vertical distance falls to zero. The other spin's edge lies about 1.82 eV higher.", "Holes, whose edge lies at the zone-boundary point k = (0.5, 0.5, 0): 4.14 mₑ in the ab plane and 1.67 along c, with a harmonic mean of 2.77. Their density-of-states mass, that of one band with both spins which would hold as many carriers as all their valleys do, is 1.95 mₑ. At the edge's own wavevector, the next band of its spin lies 0.26 eV lower. Among the states within 0.1 eV of the edge, that vertical distance falls to about 0.15 eV. The other spin's edge lies about 0.18 eV lower.", "With a gap under 0.1 eV the masses are unsure, since a slight error in the levels could close it, or change a light mass greatly.", "The remaining notes are on the crystal's structure and ground state.", "The magnetic order is undecided, since the lowest states are too close to rank with confidence.", "A distortion to a lower symmetry strains the crystal by up to 0.8% and shifts atoms by up to 0.04 Å, which is averaged out in the structure that is given.", "Without a U, the gap in r²SCAN of a compound with moments on an open d shell can be several times too narrow."]}, "run_times": {"this_property": ["r²SCAN single point with band energies, 6 runs (22 atoms, 250 k-points, spin-polarised): from 92 s (bands at 1 k-point) to 3.3 min (bands at 262 k-points) on 16 vCPUs (Intel Xeon), summing to 14 min.", "BoltzTraP2, band interpolation and Boltzmann transport (22 atoms, 9 bands, 561 irreducible k-points): 7 s on 4 vCPUs (AMD EPYC).", "Together these used 3.7 vCPU-hours."]}}